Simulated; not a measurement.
{"formula": "Au(AsF6)F", "space_group": "Imma", "property": "Bader charges", "method": {"name": "r²SCAN, with Bader's analysis of the density", "program": "our DFT code", "known_error": "In our tests on over 100 crystals, our DFT code's and VASP's mean charges of an element differed by 0.01 e in the median, and by about 0.3 e at most, in perchlorates, where our DFT code's match a calculation with all the electrons."}, "notes": ["Sites are numbered by element in the order of the structure's list, and are given only where an element's atoms differ by 0.05 e or more.", "A Bader charge is not an oxidation state: in a salt it's usually smaller, and in an alloy it also counts how the atoms share the space.", "Our own script averages the atoms' charges, and gives any maximum of the density on a bond between two like atoms of a non-metal or metalloid to those atoms.", "The values leave out spin–orbit coupling.", "The remaining notes are on the crystal's structure and ground state.", "With spin–orbit coupling a gap in r²SCAN is usually too narrow, so it needn't be nearer the real one than the gap without.", "r²SCAN can choose the wrong magnetic order, or give one to a crystal that really has none."], "caution": "The crystal's structure or ground state is in some doubt; see the notes after the results.", "values": {"mean_charges_e": {"Au": 1.31, "As": 3.25, "F": -0.65}, "charges_of_unlike_sites_e": {"F1": -0.55, "F2": -0.67, "F3": -0.67}, "mean_basin_volumes_Å3": {"Au": 18.5, "As": 5.1, "F": 14.8}}, "structure": {"cell": {"a": 7.406, "b": 11.094, "c": 6.972}, "sites": [["Au", "4c", 0.25, 0.25, 0.25], ["As", "4a", 0, 0, 0], ["F", "4e", 0, 0.25, 0.3691], ["F", "8h", 0, 0.0105, 0.2457], ["F", "16j", 0.1672, 0.1121, 0.9884]], "relaxed_in": "r²SCAN", "starting_structure": "a guess, made by putting other elements into another crystal's structure, and relaxing or resizing it with learned potentials"}, "ground_state": {"method": "r²SCAN", "program": "our DFT code", "energy_above_hull_meV_per_atom": 16, "magnetic_order": "antiferromagnetic"}, "notes_on_the_results": {"notes": ["The basins leave out 11% of the cell, where the density is under 0.001 electrons per bohr³.", "The remaining notes are on the crystal's structure and ground state.", "Another structure of this formula, one built by analogy with a form of HgAsF₇, in space group P2_1/c, lies 13 meV per atom below the crystal.", "Without a U, the gap in r²SCAN of a compound with moments on an open d shell can be several times too narrow."]}, "run_times": {"this_property": ["Our DFT code, r²SCAN single point with Bader charges (18 atoms, 144 k-points, spin-polarised): 29 s on 16 vCPUs (AMD EPYC)."]}}